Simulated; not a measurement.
{"series": "Selective deposition: each precursor on a layer of SiMe₂Cl₂ [dichlorodimethylsilane] on bare W(110)", "what_changes": "the precursor", "about": "These values are gathered from the members' own records, and the series may have further members that aren't given here. A pair of members is compared in the methods that have both. The methods disagree on it if two put it in opposite orders, each by more than any stated margin, and it's otherwise too close to tell if one is within that margin. Signs are counted likewise. A percentage is null where the mean size is within the margin. Agreement between methods doesn't show that they're right.", "quantities": [{"quantity": "the whole precursor's adsorption energy on the full layer, in eV", "methods_and_checks": ["Plane-wave PAW DFT on slabs in the DFT code. Learned potentials proposed the structures, r²SCAN+rVV10 converged them, and any other method is a single point on those. Energies have no zero-point terms. Each member has the fastest of its searched reactions, by transition-state theory at 250 °C and 10 Pa, so the sort can change along the series. A product can fall back until its by-product leaves, or until a further step uses it up, which is assumed to take a second. An H atom that splits off an arriving molecule on a metal is assumed not to return. The layer is one packing in a small periodic cell, on an ideal slab, and a missing molecule repeats in every cell. A real layer has a range of gaps, and boundaries and dirt, and can spread aside to make room. A co-reactant can also change it, as by hydrolysing a silane's remaining ligands. So these numbers don't say whether a real film grows. No barrier in a layer has been checked against a measurement. Forty cases on layers were searched again, from another seed and with twice the effort. In r²SCAN+rVV10, 76 bound states moved by 0.06 eV on average (5% of the binding), and three were lower by 0.2 to 0.9 eV. 126 reactions' tops moved by 0.15 eV (13% of their mean distance from the gas's level): 12 were lower by 0.2 to 1.3 eV, and 14 higher by 0.2 to 1.0. So the fastest rate at 250 °C moved over a hundredfold on 17 of 75 faces. Both searches share their potentials and their rules for sites, and can miss the same path. These are calculated steps on ideal slabs, and no forecast of whether or where a film grows, even where the methods agree. A rule that we built on such steps called 22 of 50 published cases of selective deposition rightly (44%), where always saying “no selectivity” gets 25."], "members": [{"member": "Hf(NMe₂)₄ [tetrakis(dimethylamido)hafnium]", "r²SCAN+rVV10": -0.86, "rev-vdW-DF2": -0.64, "optB88-vdW": -0.92}, {"member": "MoCl₅ [molybdenum pentachloride]", "r²SCAN+rVV10": -2.79, "rev-vdW-DF2": -2.16, "optB88-vdW": -2.35}, {"member": "MoO₂Cl₂ [dichlorodioxomolybdenum]", "r²SCAN+rVV10": -3.11, "rev-vdW-DF2": -2.68, "optB88-vdW": -2.67}]}, {"quantity": "the energy of the fastest reaction's top on the full layer, from the reactants, in eV", "methods_and_checks": ["Plane-wave PAW DFT on slabs in the DFT code. Learned potentials proposed the structures, r²SCAN+rVV10 converged them, and any other method is a single point on those. Energies have no zero-point terms. Each member has the fastest of its searched reactions, by transition-state theory at 250 °C and 10 Pa, so the sort can change along the series. A product can fall back until its by-product leaves, or until a further step uses it up, which is assumed to take a second. An H atom that splits off an arriving molecule on a metal is assumed not to return. The layer is one packing in a small periodic cell, on an ideal slab, and a missing molecule repeats in every cell. A real layer has a range of gaps, and boundaries and dirt, and can spread aside to make room. A co-reactant can also change it, as by hydrolysing a silane's remaining ligands. So these numbers don't say whether a real film grows. No barrier in a layer has been checked against a measurement. Forty cases on layers were searched again, from another seed and with twice the effort. In r²SCAN+rVV10, 76 bound states moved by 0.06 eV on average (5% of the binding), and three were lower by 0.2 to 0.9 eV. 126 reactions' tops moved by 0.15 eV (13% of their mean distance from the gas's level): 12 were lower by 0.2 to 1.3 eV, and 14 higher by 0.2 to 1.0. So the fastest rate at 250 °C moved over a hundredfold on 17 of 75 faces. Both searches share their potentials and their rules for sites, and can miss the same path. These are calculated steps on ideal slabs, and no forecast of whether or where a film grows, even where the methods agree. A rule that we built on such steps called 22 of 50 published cases of selective deposition rightly (44%), where always saying “no selectivity” gets 25."], "members": [{"member": "Hf(NMe₂)₄ [tetrakis(dimethylamido)hafnium]", "note": "Hf(NMe₂)₄ → C₈H₂₃HfN₄* + H*, by C–H scission. Somewhere on its path inhibitors have moved across the face, with no barrier calculated for that.", "r²SCAN+rVV10": -0.33, "rev-vdW-DF2": -0.1, "optB88-vdW": -0.34}, {"member": "MoCl₅ [molybdenum pentachloride]", "note": "MoCl₅ → MoCl₄* + Cl*. Somewhere on its path inhibitors have moved across the face, with no barrier calculated for that.", "r²SCAN+rVV10": -3.47, "rev-vdW-DF2": -3.16, "optB88-vdW": -3.07}, {"member": "MoO₂Cl₂ [dichlorodioxomolybdenum]", "note": "MoO₂Cl₂ → MoO₂Cl* + Cl*. Somewhere on its path inhibitors have moved across the face, with no barrier calculated for that.", "r²SCAN+rVV10": -3.08, "rev-vdW-DF2": -2.63, "optB88-vdW": -2.61}]}, {"quantity": "the whole precursor's adsorption energy on the layer with one molecule missing, in eV", "methods_and_checks": ["Plane-wave PAW DFT on slabs in the DFT code. Learned potentials proposed the structures, r²SCAN+rVV10 converged them, and any other method is a single point on those. Energies have no zero-point terms. Each member has the fastest of its searched reactions, by transition-state theory at 250 °C and 10 Pa, so the sort can change along the series. A product can fall back until its by-product leaves, or until a further step uses it up, which is assumed to take a second. An H atom that splits off an arriving molecule on a metal is assumed not to return. The layer is one packing in a small periodic cell, on an ideal slab, and a missing molecule repeats in every cell. A real layer has a range of gaps, and boundaries and dirt, and can spread aside to make room. A co-reactant can also change it, as by hydrolysing a silane's remaining ligands. So these numbers don't say whether a real film grows. No barrier in a layer has been checked against a measurement. Forty cases on layers were searched again, from another seed and with twice the effort. In r²SCAN+rVV10, 76 bound states moved by 0.06 eV on average (5% of the binding), and three were lower by 0.2 to 0.9 eV. 126 reactions' tops moved by 0.15 eV (13% of their mean distance from the gas's level): 12 were lower by 0.2 to 1.3 eV, and 14 higher by 0.2 to 1.0. So the fastest rate at 250 °C moved over a hundredfold on 17 of 75 faces. Both searches share their potentials and their rules for sites, and can miss the same path. These are calculated steps on ideal slabs, and no forecast of whether or where a film grows, even where the methods agree. A rule that we built on such steps called 22 of 50 published cases of selective deposition rightly (44%), where always saying “no selectivity” gets 25."], "members": [{"member": "Hf(NMe₂)₄ [tetrakis(dimethylamido)hafnium]", "r²SCAN+rVV10": -1.1, "rev-vdW-DF2": -0.86, "optB88-vdW": -1.12}, {"member": "MoCl₅ [molybdenum pentachloride]", "r²SCAN+rVV10": -6.65, "rev-vdW-DF2": -6.11, "optB88-vdW": -6.06}, {"member": "MoO₂Cl₂ [dichlorodioxomolybdenum]", "r²SCAN+rVV10": -5.02, "rev-vdW-DF2": -4.4, "optB88-vdW": -4.39}]}, {"quantity": "the energy of the fastest reaction's top on the layer with one molecule missing, from the reactants, in eV", "methods_and_checks": ["Plane-wave PAW DFT on slabs in the DFT code. Learned potentials proposed the structures, r²SCAN+rVV10 converged them, and any other method is a single point on those. Energies have no zero-point terms. Each member has the fastest of its searched reactions, by transition-state theory at 250 °C and 10 Pa, so the sort can change along the series. A product can fall back until its by-product leaves, or until a further step uses it up, which is assumed to take a second. An H atom that splits off an arriving molecule on a metal is assumed not to return. The layer is one packing in a small periodic cell, on an ideal slab, and a missing molecule repeats in every cell. A real layer has a range of gaps, and boundaries and dirt, and can spread aside to make room. A co-reactant can also change it, as by hydrolysing a silane's remaining ligands. So these numbers don't say whether a real film grows. No barrier in a layer has been checked against a measurement. Forty cases on layers were searched again, from another seed and with twice the effort. In r²SCAN+rVV10, 76 bound states moved by 0.06 eV on average (5% of the binding), and three were lower by 0.2 to 0.9 eV. 126 reactions' tops moved by 0.15 eV (13% of their mean distance from the gas's level): 12 were lower by 0.2 to 1.3 eV, and 14 higher by 0.2 to 1.0. So the fastest rate at 250 °C moved over a hundredfold on 17 of 75 faces. Both searches share their potentials and their rules for sites, and can miss the same path. These are calculated steps on ideal slabs, and no forecast of whether or where a film grows, even where the methods agree. A rule that we built on such steps called 22 of 50 published cases of selective deposition rightly (44%), where always saying “no selectivity” gets 25."], "members": [{"member": "Hf(NMe₂)₄ [tetrakis(dimethylamido)hafnium]", "note": "Hf(NMe₂)₄ → C₈H₂₃HfN₄* + H*, by C–H scission.", "r²SCAN+rVV10": -0.73, "rev-vdW-DF2": -0.48, "optB88-vdW": -0.72}, {"member": "MoCl₅ [molybdenum pentachloride]", "note": "MoCl₅ → its products* (Mo–Cl parted). It's taken to have no barrier, which DFT didn't test. Somewhere on its path inhibitors have moved across the face, with no barrier calculated for that."}, {"member": "MoO₂Cl₂ [dichlorodioxomolybdenum]", "note": "MoO₂Cl₂ → its products* (Mo–O parted). It's taken to have no barrier, which DFT didn't test. Somewhere on its path inhibitors have moved across the face, with no barrier calculated for that."}]}]}